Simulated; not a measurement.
{"formula": "Fr2AgCl7", "space_group": "I4/mmm", "property": "Bader charges", "method": {"name": "r²SCAN+rVV10, with Bader's analysis of the density", "program": "our DFT code", "known_error": "In our tests on over 100 crystals, our DFT code's and VASP's mean charges of an element differed by 0.01 e in the median, and by about 0.3 e at most, in perchlorates, where our DFT code's match a calculation with all the electrons."}, "notes": ["Sites are numbered by element in the order of the structure's list, and are given only where an element's atoms differ by 0.05 e or more.", "A Bader charge is not an oxidation state: in a salt it's usually smaller, and in an alloy it also counts how the atoms share the space.", "Our own script averages the atoms' charges, and gives any maximum of the density on a bond between two like atoms of a non-metal or metalloid to those atoms.", "The values leave out spin–orbit coupling.", "The remaining notes are on the crystal's structure and ground state.", "Nearly all the compounds of Fr from which the hull is built are copies of like elements' compounds, so a missing competing phase is likelier than usual.", "DFT overbinds the Cl₃⁻ ion. In our test of the free ion, Cl⁻ and Cl₂ bind by 1.07 eV in CCSD(T), but by 1.50 in r²SCAN and 1.29 in HSE06. So a crystal that holds it can seem more stable than it is, by about that difference for each ion. In our tests on three salts of Br₃⁻ and I₃⁻, which are measured from the solid halogens, r²SCAN and HSE06 differed by under 0.1 eV, against 0.6 to 0.7 for those of F₃⁻.", "r²SCAN+rVV10 puts Cu's and Ag's filled d levels too high, so such a compound's gap is typically 1 to 2 eV too narrow, and can close."], "structure": {"cell": {"a": 7.634, "c": 10.447}, "sites": [["Fr", "4d", 0, 0.5, 0.25], ["Ag", "2a", 0, 0, 0], ["Cl", "2b", 0, 0, 0.5], ["Cl", "4e", 0, 0, 0.2809], ["Cl", "8h", 0.2155, 0.2155, 0]], "relaxed_in": "r²SCAN+rVV10", "starting_structure": "a guess, made by putting other elements into another crystal's structure, with its cell estimated from like compounds, by learned potentials and a fit to DFT's volumes"}, "values": {"mean_charges_e": {"Fr": 0.9, "Ag": 0.9, "Cl": -0.39}, "charges_of_unlike_sites_e": {"Cl1": 0.05, "Cl2": -0.42, "Cl3": -0.48}, "mean_basin_volumes_Å3": {"Fr": 42.9, "Ag": 15.3, "Cl": 29.0}}, "ground_state": {"method": "r²SCAN+rVV10", "program": "our DFT code", "energy_above_hull_meV_per_atom": 6, "magnetic_order": "none"}, "notes_on_the_results": {"notes": ["The remaining notes are on the crystal's structure and ground state.", "The crystal's relaxation began in space group C2/m with 10 atoms in the primitive cell, and ended within 0.03 Å of the higher symmetry of space group I4/mmm."]}, "run_times": {"this_property": ["Our DFT code, r²SCAN+rVV10 single point with Bader charges (10 atoms, 5×5×5 k-mesh): 13 s on 16 vCPUs (Intel Xeon)."]}}